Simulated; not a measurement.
{"series": "Thermal ALD on Mo(110) from MoBr4", "what_changes": "the co-reactant", "about": "These values are gathered from the members' own records, and the series may have further members that aren't given here. A pair of members is compared in the methods that have both. The methods disagree on it if two put it in opposite orders, each by more than any stated margin, and it's otherwise too close to tell if one is within that margin. Signs are counted likewise. A percentage is null where the mean size is within the margin. Agreement between methods doesn't show that they're right.", "quantities": [{"quantity": "the lowest temperature at which the film grows, limited or not, in K", "methods_and_checks": ["Our own mean-field simulations of thermal ALD on one face of the film, every 25 °C from 50 to 650 °C, with rate constants from plane-wave DFT: rev-vdW-DF2's structures and vibrations, and each functional's single points. Doses are 10 Pa of the precursor for 2 s and 100 Pa of each co-reactant for 10 s. optB88-vdW is close kin to rev-vdW-DF2, and RPBE has no dispersion, which can give a molecule a false barrier to landing. The model has only the film's own surface and buries free carbon only where a quantity says so, so it can miss the decomposition that ends a real window. It assumes that by-products never return, so that an uphill cycle can run, that a dose of Si or B limits itself, and that just one layer of a compound film can react in a cycle, and mixes freely. It also assumes that H and a co-reactant's own species don't crowd the precursor's, though in DFT's layers they do. Many windows rest on that, so a note gives rev-vdW-DF2's value with shared crowding where it differs. Each cycle has its own list of steps, whose choice can change a carbon-bearing precursor's growth hundreds of times, and decide whether there is any. A full layer can jam, since a step's products need their whole size in it, which can give a false lack of growth. Growth can be very sensitive to those sizes: making one residue 7% smaller cut one cycle's a hundredfold, and giving fragments that differ only in H their own sizes, in place of one, moved some onsets by over 200 K, in several functionals alike. Growth counts as the film's where it's near its composition, the precursor doesn't go on depositing with its residues, and no one foreign solid stays favoured, with over one atom a nm² of its foreign elements on the face, through all the doses (in unlimited growth, the precursor's) of the last cycle, or of most of the last ones where they swing. One usually is after some dose, so a real film may be impure. Growth doesn't count as self-limited where a longer dose of the precursor, or of a co-reactant with Al or Zn, was found to raise the deposit steeply, to several layers. All four functionals put every checked deposition from a halide, a carbonyl or RuO4 too far uphill, by about half of its enthalpy's mean size, so a lack of growth, or etching, may be false even where they agree. This model missed our pass mark against published processes (70% of each outcome right, and temperatures within 50 K, better than guessing their median and 75% in order). So did an earlier version, whose cases guided its changes. It ran at its own doses, on flat faces, and is fitted to no case, but wasn't built blind to any. Growth counted, self-limited or not, at any temperature that the paper tried, unless one foreign solid stayed favoured. The figures are rev-vdW-DF2's. Its new cases are too few for a pass. Of 6 processes that grew the metal, it grew it in 3, but all of those are just old cases with one more dose. In 6 that grew an oxide or a nitride, it grew no metal, but nothing else either. For 7 precursors, its temperatures of decomposition were a mean 219 K from the published ones (42% of the absolute temperature; +162 K with its sign), or 120 K (23%; +40 K) if their carbon can become graphite, against 85 K for guessing their median. Many of the published ones are only upper bounds, and one is disputed. On the old cases, which are no test of the changes, it grew the metal in 19 of the 24 that did (RPBE in 4, and rev-vdW-DF2 in 2 if every adsorbate crowds every other), and wrongly in 3 of the 11 that didn't. It was off by 78 K (16%; +58 K) in 18 lowest reported temperatures of growth, against 47 K for guessing, and by 267 K (50%; +255 K) in 8 of decomposition, or 126 K (24%; +37 K) with graphite, against 86 K. Temperatures outside 50 to 650 °C count as those ends, and without graphite 9 of the 15 precursors didn't decompose below 650 °C. Most of the processes that grew the metal burn the ligands of Ru, Rh or Ir, and none confirms the model's growth from a chloride, or of a silicide or an aluminide. The model also missed our pass mark on published processes for Co, Cu, Ni, Pt, W and four nitrides, with no silicide or aluminide among them. They were listed beforehand, but the model was then changed after runs on closely related cycles, and a few weren't calculated. In rev-vdW-DF2 it grew the metal in 13 of 15 that did (7 if every adsorbate crowds every other, and 4 in RPBE), though two of those were only a Cu precursor's own decomposition. The count stayed at 13 until more of nitrogen's steps were added, which made it 14, but that came after these results had been seen, so the gain is no test. It grew the metal in just 2 of 12 more that had been set aside as poorer tests. It grew a conducting nitride in 2 of 10 that did, and only from 450 °C. Of 28 that gave an oxide, another nitride or nothing, it wrongly grew the conductor in 11 (4 with that crowding), and nothing in 14. With O₂ or O₃ as the only co-reactant, all 12 processes of Co, Cu, Ni and W really gave oxides, but it gave the metal in 7. It was off by a mean 122 K (23% of the absolute temperature; +89 K with its sign) in 11 lowest reported temperatures of growth, most of all on the nitrides, against 79 K for guessing their median. In 11 temperatures of decomposition, many only bounds and none on Cu or Ni, it was off by 264 K (51%; +264 K), or 135 K (26%; +84 K) with graphite, against 66 K. Those figures count as 650 °C the 2 that didn't grow below that, and the 7 that didn't decompose (1 with graphite)."], "members": [{"member": "(CH3)2NNH2", "note": "None up to 923 K in rev-vdW-DF2, r²SCAN+rVV10, optB88-vdW and RPBE. With shared crowding, 723 K. The cycles already deposit from 748 K in rev-vdW-DF2 (solid C) and 873 K in RPBE (solid C), and only the favouring of that solid keeps this from counting. How much of it would form wasn't calculated. Up to 400 °C the film is etched as MoBr3 in only some functionals (375 to 400 °C in RPBE), so that may be their error. At 375 °C that gas's vapour pressure is about 1e-4 Pa in rev-vdW-DF2, 1e-6 Pa in r²SCAN+rVV10, 1e-5 Pa in optB88-vdW and 1e7 Pa in RPBE."}, {"member": "(CH3)3CNH2", "note": "None up to 923 K in RPBE. The cycles already deposit from 748 K in optB88-vdW (solid MoBr2), and only the favouring of that solid keeps this from counting. How much of it would form wasn't calculated. Up to 400 °C the film is etched as MoBr3 in only some functionals (375 to 400 °C in RPBE), so that may be their error. At 375 °C that gas's vapour pressure is about 1e-4 Pa in rev-vdW-DF2, 1e-6 Pa in r²SCAN+rVV10, 1e-5 Pa in optB88-vdW and 1e7 Pa in RPBE.", "rev-vdW-DF2": 723.0, "r²SCAN+rVV10": 823.0, "optB88-vdW": 773.0}, {"member": "Al(CH3)3", "note": "None up to 923 K in rev-vdW-DF2, r²SCAN+rVV10, optB88-vdW and RPBE. With shared crowding, 723 K."}, {"member": "AlH3(N(CH3)3)", "note": "None up to 923 K in rev-vdW-DF2, r²SCAN+rVV10 and optB88-vdW. Perhaps lower in RPBE. With shared crowding, 548 K. No calculated solid limits how fast AlHBr2 can leave, so that volatility is assumed.", "RPBE": 323.0}, {"member": "B2H6", "note": "None up to 923 K in rev-vdW-DF2, r²SCAN+rVV10, optB88-vdW and RPBE. The cycles already deposit from 473 K in rev-vdW-DF2 (solid MoB2), 523 K in r²SCAN+rVV10 (solid MoB2), 473 K in optB88-vdW (solid MoB2) and 423 K in RPBE (solid MoB2), and only the favouring of that solid keeps this from counting. How much of it would form wasn't calculated. MoBr3 leaves as fast as its vapour pressure in the model allows at 400 °C in r²SCAN+rVV10. That rate is an upper bound, and the pressure can be several powers of ten off, so any etching, onset or end of growth there is unsure. Up to 400 °C the film is etched as MoBr3 in only some functionals (400 °C in RPBE), so that may be their error. At 400 °C that gas's vapour pressure is about 1e-4 Pa in rev-vdW-DF2, 1e-5 Pa in r²SCAN+rVV10, 1e-4 Pa in optB88-vdW and 1e8 Pa in RPBE."}, {"member": "CH3CH(CH3)OH", "note": "None up to 923 K in RPBE. The cycles already deposit from 748 K in optB88-vdW (solid MoBr2), and only the favouring of that solid keeps this from counting. How much of it would form wasn't calculated. Up to 400 °C the film is etched as MoBr3 in only some functionals (375 to 400 °C in RPBE), so that may be their error. At 375 °C that gas's vapour pressure is about 1e-4 Pa in rev-vdW-DF2, 1e-6 Pa in r²SCAN+rVV10, 1e-5 Pa in optB88-vdW and 1e7 Pa in RPBE.", "rev-vdW-DF2": 723.0, "r²SCAN+rVV10": 823.0, "optB88-vdW": 773.0}, {"member": "CH3CH2I and then H2", "note": "None up to 923 K in rev-vdW-DF2, r²SCAN+rVV10, optB88-vdW and RPBE. With shared crowding, 723 K. The cycles already deposit from 748 K in rev-vdW-DF2 (solid C), 873 K in r²SCAN+rVV10 (solid C) and 748 K in optB88-vdW (solid C), and only the favouring of that solid keeps this from counting. How much of it would form wasn't calculated. Up to 400 °C the film is etched as MoBr3 in only some functionals (375 to 400 °C in RPBE), so that may be their error. At 375 °C that gas's vapour pressure is about 1e-4 Pa in rev-vdW-DF2, 1e-6 Pa in r²SCAN+rVV10, 1e-5 Pa in optB88-vdW and 1e7 Pa in RPBE."}, {"member": "CH3CH2OH", "note": "None up to 923 K in rev-vdW-DF2, r²SCAN+rVV10, optB88-vdW and RPBE. With shared crowding, 723 K. The cycles already deposit from 773 K in RPBE (solid C), and only the favouring of that solid keeps this from counting. How much of it would form wasn't calculated. Up to 400 °C the film is etched as MoBr3 in only some functionals (375 to 400 °C in RPBE), so that may be their error. At 375 °C that gas's vapour pressure is about 1e-4 Pa in rev-vdW-DF2, 1e-6 Pa in r²SCAN+rVV10, 1e-5 Pa in optB88-vdW and 1e7 Pa in RPBE."}, {"member": "CH3OH", "note": "None up to 923 K in rev-vdW-DF2, r²SCAN+rVV10, optB88-vdW and RPBE. With shared crowding, 723 K. The cycles already deposit from 723 K in rev-vdW-DF2 (solid C), 898 K in r²SCAN+rVV10 (solid C) and 773 K in optB88-vdW (solid C), and only the favouring of that solid keeps this from counting. How much of it would form wasn't calculated. Up to 400 °C the film is etched as MoBr3 in only some functionals (375 to 400 °C in RPBE), so that may be their error. At 375 °C that gas's vapour pressure is about 1e-4 Pa in rev-vdW-DF2, 1e-6 Pa in r²SCAN+rVV10, 1e-5 Pa in optB88-vdW and 1e7 Pa in RPBE."}, {"member": "H2", "note": "None up to 923 K in RPBE. The cycles already deposit from 748 K in optB88-vdW (solid MoBr2), and only the favouring of that solid keeps this from counting. How much of it would form wasn't calculated. Up to 400 °C the film is etched as MoBr3 in only some functionals (375 to 400 °C in RPBE), so that may be their error. At 375 °C that gas's vapour pressure is about 1e-4 Pa in rev-vdW-DF2, 1e-6 Pa in r²SCAN+rVV10, 1e-5 Pa in optB88-vdW and 1e7 Pa in RPBE.", "rev-vdW-DF2": 723.0, "r²SCAN+rVV10": 823.0, "optB88-vdW": 773.0}, {"member": "H2O", "note": "None up to 923 K in RPBE. The cycles already deposit from 748 K in optB88-vdW (solid MoBr2), and only the favouring of that solid keeps this from counting. How much of it would form wasn't calculated. Up to 400 °C the film is etched as MoOBr3 in only some functionals (350 to 375 °C in RPBE), so that may be their error. Up to 400 °C the film is etched as MoBr3 in only some functionals (400 °C in RPBE), so that may be their error. At 400 °C that gas's vapour pressure is about 1e-4 Pa in rev-vdW-DF2, 1e-5 Pa in r²SCAN+rVV10, 1e-4 Pa in optB88-vdW and 1e8 Pa in RPBE. Near or below the simulated amounts of O*, DFT's layers rebuild the face or react, so their saturation is unsure, and a real face may go on reacting.", "rev-vdW-DF2": 723.0, "r²SCAN+rVV10": 848.0, "optB88-vdW": 773.0}, {"member": "HCHO", "note": "None up to 923 K in RPBE. With shared crowding, 723 K. The cycles already deposit from 723 K in rev-vdW-DF2 (solid C), 748 K in optB88-vdW (solid MoBr2) and 773 K in RPBE (solid C), and only the favouring of that solid keeps this from counting. How much of it would form wasn't calculated. At 525 °C in RPBE the deposit rises in step with the precursor's dose, though the precursor alone deposits almost nothing. That run has only the shared steps, and may crowd the precursor's own O, N or Si differently, so either result may be false. In rev-vdW-DF2 and r²SCAN+rVV10 the equations couldn't be integrated at some temperatures up to 400 °C, which count as giving no growth. Growth counts as self-limited at 550 to 575 °C in RPBE, but may not be saturated, since at up to 100 K less the deposit rises steeply with a longer dose. Near or below the simulated amounts of C*, DFT's layers rebuild the face or react, so their saturation is unsure, and a real face may go on reacting.", "rev-vdW-DF2": 798.0, "r²SCAN+rVV10": 848.0, "optB88-vdW": 773.0}, {"member": "HCOOH", "note": "None up to 923 K in RPBE. With shared crowding, 773 K. The cycles already deposit from 748 K in optB88-vdW (solid MoBr2), and only the favouring of that solid keeps this from counting. How much of it would form wasn't calculated. Up to 400 °C the film is etched as MoOBr3 in only some functionals (300 °C in RPBE), so that may be their error. Up to 400 °C the film is etched as MoO2Br2 in only some functionals (325 to 400 °C in RPBE), so that may be their error.", "rev-vdW-DF2": 723.0, "r²SCAN+rVV10": 848.0, "optB88-vdW": 773.0}, {"member": "HI and then H2", "note": "With shared crowding, 423 K. Up to 400 °C the film is etched as MoBr3 in only some functionals (400 °C in RPBE), so that may be their error. At 400 °C that gas's vapour pressure is about 1e-4 Pa in rev-vdW-DF2, 1e-5 Pa in r²SCAN+rVV10, 1e-4 Pa in optB88-vdW and 1e8 Pa in RPBE.", "rev-vdW-DF2": 648.0, "r²SCAN+rVV10": 723.0, "optB88-vdW": 673.0, "RPBE": 498.0}, {"member": "N2H4", "note": "None up to 923 K in RPBE. With shared crowding, 823 K. The cycles already deposit from 723 K in rev-vdW-DF2 (solid Mo2N) and 748 K in optB88-vdW (solid MoBr2), and only the favouring of that solid keeps this from counting. How much of it would form wasn't calculated. Up to 400 °C the film is etched as MoBr3 in only some functionals (375 to 400 °C in RPBE), so that may be their error. At 375 °C that gas's vapour pressure is about 1e-4 Pa in rev-vdW-DF2, 1e-6 Pa in r²SCAN+rVV10, 1e-5 Pa in optB88-vdW and 1e7 Pa in RPBE. Near or below the simulated amounts of NH* and N*, DFT's layers rebuild the face or react, so their saturation is unsure, and a real face may go on reacting.", "rev-vdW-DF2": 748.0, "r²SCAN+rVV10": 823.0, "optB88-vdW": 773.0}, {"member": "NH3", "note": "None up to 923 K in RPBE. With shared crowding, 798 K. The cycles already deposit from 748 K in optB88-vdW (solid MoBr2), and only the favouring of that solid keeps this from counting. How much of it would form wasn't calculated. Up to 400 °C the film is etched as MoBr3 in only some functionals (375 to 400 °C in RPBE), so that may be their error. At 375 °C that gas's vapour pressure is about 1e-4 Pa in rev-vdW-DF2, 1e-6 Pa in r²SCAN+rVV10, 1e-5 Pa in optB88-vdW and 1e7 Pa in RPBE.", "rev-vdW-DF2": 723.0, "r²SCAN+rVV10": 823.0, "optB88-vdW": 773.0}, {"member": "NH3 and then H2", "note": "None up to 923 K in RPBE. With shared crowding, 798 K. The cycles already deposit from 748 K in optB88-vdW (solid MoBr2), and only the favouring of that solid keeps this from counting. How much of it would form wasn't calculated. Up to 400 °C the film is etched as MoBr3 in only some functionals (375 to 400 °C in RPBE), so that may be their error. At 375 °C that gas's vapour pressure is about 1e-4 Pa in rev-vdW-DF2, 1e-6 Pa in r²SCAN+rVV10, 1e-5 Pa in optB88-vdW and 1e7 Pa in RPBE.", "rev-vdW-DF2": 723.0, "r²SCAN+rVV10": 823.0, "optB88-vdW": 773.0}, {"member": "O2", "note": "None up to 923 K in optB88-vdW and RPBE. With O2 or O3 alone, all 12 checked published processes of Co, Cu, Ni and W gave oxides, which can't grow in these cycles, so the growth of metallic Mo is probably false. Up to 400 °C the film is etched as MoOBr3 in only some functionals (325 and 375 to 400 °C in RPBE), so that may be their error. Near or below the simulated amounts of O*, DFT's layers rebuild the face or react, so their saturation is unsure, and a real face may go on reacting.", "rev-vdW-DF2": 898.0, "r²SCAN+rVV10": 923.0}, {"member": "O2 and then CH3OH", "note": "None up to 923 K in optB88-vdW and RPBE. Up to 400 °C the film is etched as MoOBr3 in only some functionals (375 to 400 °C in RPBE), so that may be their error. Near or below the simulated amounts of O*, DFT's layers rebuild the face or react, so their saturation is unsure, and a real face may go on reacting.", "rev-vdW-DF2": 873.0, "r²SCAN+rVV10": 898.0}, {"member": "O2 and then H2", "note": "None up to 923 K in RPBE. With shared crowding, 873 K. The cycles already deposit from 748 K in optB88-vdW (solid MoBr2), and only the favouring of that solid keeps this from counting. How much of it would form wasn't calculated. Up to 400 °C the film is etched as MoOBr3 in only some functionals (375 to 400 °C in RPBE), so that may be their error. Near or below the simulated amounts of O*, DFT's layers rebuild the face or react, so their saturation is unsure, and a real face may go on reacting.", "rev-vdW-DF2": 723.0, "r²SCAN+rVV10": 848.0, "optB88-vdW": 773.0}, {"member": "O2 and then NH3", "note": "None up to 923 K in optB88-vdW and RPBE. Up to 400 °C the film is etched as MoOBr3 in only some functionals (375 to 400 °C in RPBE), so that may be their error. Near or below the simulated amounts of O*, DFT's layers rebuild the face or react, so their saturation is unsure, and a real face may go on reacting.", "rev-vdW-DF2": 873.0, "r²SCAN+rVV10": 898.0}, {"member": "Si2H6", "note": "With shared crowding, none. The cycles already deposit from 423 K in rev-vdW-DF2 (solid Mo5Si3), 448 K in r²SCAN+rVV10 (solid MoSi2), 398 K in optB88-vdW (solid MoSi2) and 323 K in RPBE (solid Mo3Si), and only the favouring of that solid keeps this from counting. How much of it would form wasn't calculated. At 350 °C rev-vdW-DF2 favours solid MoSi2 after Si2H6, by 0.56 eV an atom. The model keeps such atoms on top, for another dose to remove, so a real film may be less pure, or that solid. MoBr3 leaves as fast as its vapour pressure in the model allows at 400 °C in r²SCAN+rVV10. That rate is an upper bound, and the pressure can be several powers of ten off, so any etching, onset or end of growth there is unsure.", "rev-vdW-DF2": 573.0, "r²SCAN+rVV10": 623.0, "optB88-vdW": 523.0, "RPBE": 348.0}, {"member": "SiH(CH3)3", "note": "None up to 923 K in rev-vdW-DF2, r²SCAN+rVV10, optB88-vdW and RPBE. With shared crowding, 723 K. Near or below the simulated amounts of C*, DFT's layers rebuild the face or react, so their saturation is unsure, and a real face may go on reacting."}, {"member": "SiH4", "note": "With shared crowding, none. The cycles already deposit from 373 K in rev-vdW-DF2 (solid MoSi2), 423 K in r²SCAN+rVV10 (solid MoSi2), 373 K in optB88-vdW (solid Mo5Si3) and 323 K in RPBE (solid MoSi2), and only the favouring of that solid keeps this from counting. How much of it would form wasn't calculated. At 350 °C rev-vdW-DF2 favours solid Si after SiH4, by 2.70 eV an atom. The model keeps such atoms on top, for another dose to remove, so a real film may be less pure, or that solid. MoBr3 leaves as fast as its vapour pressure in the model allows at 400 °C in r²SCAN+rVV10. That rate is an upper bound, and the pressure can be several powers of ten off, so any etching, onset or end of growth there is unsure.", "rev-vdW-DF2": 573.0, "r²SCAN+rVV10": 623.0, "optB88-vdW": 523.0, "RPBE": 373.0}, {"member": "Zn(C2H5)2", "note": "None up to 923 K in rev-vdW-DF2, r²SCAN+rVV10, optB88-vdW and RPBE. With shared crowding, 723 K. The cycles already deposit from 323 K in RPBE (solid Mo2C), and only the favouring of that solid keeps this from counting. How much of it would form wasn't calculated. Zn leaves as fast as its vapour pressure in the model allows at 50 °C in rev-vdW-DF2; 200 °C in r²SCAN+rVV10. That rate is an upper bound, and the pressure can be several powers of ten off, so any etching, onset or end of growth there is unsure."}, {"member": "chd", "note": "None up to 923 K in r²SCAN+rVV10 and RPBE. The cycles already deposit from 848 K in r²SCAN+rVV10 (solid C) and 748 K in optB88-vdW (solid MoBr2), and only the favouring of that solid keeps this from counting. How much of it would form wasn't calculated. Up to 400 °C the film is etched as MoBr3 in only some functionals (375 to 400 °C in RPBE), so that may be their error. At 375 °C that gas's vapour pressure is about 1e-4 Pa in rev-vdW-DF2, 1e-6 Pa in r²SCAN+rVV10, 1e-5 Pa in optB88-vdW and 1e7 Pa in RPBE.", "rev-vdW-DF2": 723.0, "optB88-vdW": 773.0}], "agreement": {"margin": 25.0, "all methods but RPBE": {"on_each_member's_sign": {"agree": 17, "disagree": 0}, "on_each_pair's_order": {"agree": 74, "disagree": 0, "too_close_to_tell": 59}}, "all methods": {"on_each_member's_sign": {"agree": 17, "disagree": 0}, "on_each_pair's_order": {"agree": 74, "disagree": 0, "too_close_to_tell": 59}}, "r²SCAN+rVV10 against rev-vdW-DF2": {"on_each_member's_sign": {"agree": 16, "disagree": 0}, "on_each_pair's_order": {"agree": 71, "disagree": 0, "too_close_to_tell": 49}, "mean_difference": 78.1, "mean_absolute_difference_as_percent_of_the_mean_size": 10.6, "mean_absolute_difference_in_changes_between_members_as_percent_of_their_mean_size": 41.7}, "optB88-vdW against rev-vdW-DF2": {"on_each_member's_sign": {"agree": 14, "disagree": 0}, "on_each_pair's_order": {"agree": 35, "disagree": 0, "too_close_to_tell": 56}, "mean_difference": 26.8, "mean_absolute_difference_as_percent_of_the_mean_size": 6.3, "mean_absolute_difference_in_changes_between_members_as_percent_of_their_mean_size": 61.1}, "RPBE against rev-vdW-DF2": {"on_each_member's_sign": {"agree": 3, "disagree": 0}, "on_each_pair's_order": {"agree": 2, "disagree": 0, "too_close_to_tell": 1}, "mean_difference": -192.0, "mean_absolute_difference_as_percent_of_the_mean_size": 32.1, "mean_absolute_difference_in_changes_between_members_as_percent_of_their_mean_size": 100.0}}}, {"quantity": "the width of the film's window of self-limited growth up to 400 °C, in K (25 for each temperature in it)", "methods_and_checks": ["Our own mean-field simulations of thermal ALD on one face of the film, every 25 °C from 50 to 650 °C, with rate constants from plane-wave DFT: rev-vdW-DF2's structures and vibrations, and each functional's single points. Doses are 10 Pa of the precursor for 2 s and 100 Pa of each co-reactant for 10 s. optB88-vdW is close kin to rev-vdW-DF2, and RPBE has no dispersion, which can give a molecule a false barrier to landing. The model has only the film's own surface and buries free carbon only where a quantity says so, so it can miss the decomposition that ends a real window. It assumes that by-products never return, so that an uphill cycle can run, that a dose of Si or B limits itself, and that just one layer of a compound film can react in a cycle, and mixes freely. It also assumes that H and a co-reactant's own species don't crowd the precursor's, though in DFT's layers they do. Many windows rest on that, so a note gives rev-vdW-DF2's value with shared crowding where it differs. Each cycle has its own list of steps, whose choice can change a carbon-bearing precursor's growth hundreds of times, and decide whether there is any. A full layer can jam, since a step's products need their whole size in it, which can give a false lack of growth. Growth can be very sensitive to those sizes: making one residue 7% smaller cut one cycle's a hundredfold, and giving fragments that differ only in H their own sizes, in place of one, moved some onsets by over 200 K, in several functionals alike. Growth counts as the film's where it's near its composition, the precursor doesn't go on depositing with its residues, and no one foreign solid stays favoured, with over one atom a nm² of its foreign elements on the face, through all the doses (in unlimited growth, the precursor's) of the last cycle, or of most of the last ones where they swing. One usually is after some dose, so a real film may be impure. Growth doesn't count as self-limited where a longer dose of the precursor, or of a co-reactant with Al or Zn, was found to raise the deposit steeply, to several layers. All four functionals put every checked deposition from a halide, a carbonyl or RuO4 too far uphill, by about half of its enthalpy's mean size, so a lack of growth, or etching, may be false even where they agree. This model missed our pass mark against published processes (70% of each outcome right, and temperatures within 50 K, better than guessing their median and 75% in order). So did an earlier version, whose cases guided its changes. It ran at its own doses, on flat faces, and is fitted to no case, but wasn't built blind to any. Growth counted, self-limited or not, at any temperature that the paper tried, unless one foreign solid stayed favoured. The figures are rev-vdW-DF2's. Its new cases are too few for a pass. Of 6 processes that grew the metal, it grew it in 3, but all of those are just old cases with one more dose. In 6 that grew an oxide or a nitride, it grew no metal, but nothing else either. For 7 precursors, its temperatures of decomposition were a mean 219 K from the published ones (42% of the absolute temperature; +162 K with its sign), or 120 K (23%; +40 K) if their carbon can become graphite, against 85 K for guessing their median. Many of the published ones are only upper bounds, and one is disputed. On the old cases, which are no test of the changes, it grew the metal in 19 of the 24 that did (RPBE in 4, and rev-vdW-DF2 in 2 if every adsorbate crowds every other), and wrongly in 3 of the 11 that didn't. It was off by 78 K (16%; +58 K) in 18 lowest reported temperatures of growth, against 47 K for guessing, and by 267 K (50%; +255 K) in 8 of decomposition, or 126 K (24%; +37 K) with graphite, against 86 K. Temperatures outside 50 to 650 °C count as those ends, and without graphite 9 of the 15 precursors didn't decompose below 650 °C. Most of the processes that grew the metal burn the ligands of Ru, Rh or Ir, and none confirms the model's growth from a chloride, or of a silicide or an aluminide. The model also missed our pass mark on published processes for Co, Cu, Ni, Pt, W and four nitrides, with no silicide or aluminide among them. They were listed beforehand, but the model was then changed after runs on closely related cycles, and a few weren't calculated. In rev-vdW-DF2 it grew the metal in 13 of 15 that did (7 if every adsorbate crowds every other, and 4 in RPBE), though two of those were only a Cu precursor's own decomposition. The count stayed at 13 until more of nitrogen's steps were added, which made it 14, but that came after these results had been seen, so the gain is no test. It grew the metal in just 2 of 12 more that had been set aside as poorer tests. It grew a conducting nitride in 2 of 10 that did, and only from 450 °C. Of 28 that gave an oxide, another nitride or nothing, it wrongly grew the conductor in 11 (4 with that crowding), and nothing in 14. With O₂ or O₃ as the only co-reactant, all 12 processes of Co, Cu, Ni and W really gave oxides, but it gave the metal in 7. It was off by a mean 122 K (23% of the absolute temperature; +89 K with its sign) in 11 lowest reported temperatures of growth, most of all on the nitrides, against 79 K for guessing their median. In 11 temperatures of decomposition, many only bounds and none on Cu or Ni, it was off by 264 K (51%; +264 K), or 135 K (26%; +84 K) with graphite, against 66 K. Those figures count as 650 °C the 2 that didn't grow below that, and the 7 that didn't decompose (1 with graphite)."], "members": [{"member": "(CH3)2NNH2", "note": "Up to 400 °C the film is etched as MoBr3 in only some functionals (375 to 400 °C in RPBE), so that may be their error. At 375 °C that gas's vapour pressure is about 1e-4 Pa in rev-vdW-DF2, 1e-6 Pa in r²SCAN+rVV10, 1e-5 Pa in optB88-vdW and 1e7 Pa in RPBE.", "rev-vdW-DF2": 0.0, "r²SCAN+rVV10": 0.0, "optB88-vdW": 0.0, "RPBE": 0.0}, {"member": "(CH3)3CNH2", "note": "Up to 400 °C the film is etched as MoBr3 in only some functionals (375 to 400 °C in RPBE), so that may be their error. At 375 °C that gas's vapour pressure is about 1e-4 Pa in rev-vdW-DF2, 1e-6 Pa in r²SCAN+rVV10, 1e-5 Pa in optB88-vdW and 1e7 Pa in RPBE.", "rev-vdW-DF2": 0.0, "r²SCAN+rVV10": 0.0, "optB88-vdW": 0.0, "RPBE": 0.0}, {"member": "Al(CH3)3", "rev-vdW-DF2": 0.0, "r²SCAN+rVV10": 0.0, "optB88-vdW": 0.0, "RPBE": 0.0}, {"member": "AlH3(N(CH3)3)", "note": "With shared crowding, 150 K. No calculated solid limits how fast AlHBr2 can leave, so that volatility is assumed.", "rev-vdW-DF2": 0.0, "r²SCAN+rVV10": 0.0, "optB88-vdW": 0.0, "RPBE": 0.0}, {"member": "B2H6", "note": "MoBr3 leaves as fast as its vapour pressure in the model allows at 400 °C in r²SCAN+rVV10. That rate is an upper bound, and the pressure can be several powers of ten off, so any etching, onset or end of growth there is unsure. Up to 400 °C the film is etched as MoBr3 in only some functionals (400 °C in RPBE), so that may be their error. At 400 °C that gas's vapour pressure is about 1e-4 Pa in rev-vdW-DF2, 1e-5 Pa in r²SCAN+rVV10, 1e-4 Pa in optB88-vdW and 1e8 Pa in RPBE.", "rev-vdW-DF2": 0.0, "r²SCAN+rVV10": 0.0, "optB88-vdW": 0.0, "RPBE": 0.0}, {"member": "CH3CH(CH3)OH", "note": "Up to 400 °C the film is etched as MoBr3 in only some functionals (375 to 400 °C in RPBE), so that may be their error. At 375 °C that gas's vapour pressure is about 1e-4 Pa in rev-vdW-DF2, 1e-6 Pa in r²SCAN+rVV10, 1e-5 Pa in optB88-vdW and 1e7 Pa in RPBE.", "rev-vdW-DF2": 0.0, "r²SCAN+rVV10": 0.0, "optB88-vdW": 0.0, "RPBE": 0.0}, {"member": "CH3CH2I and then H2", "note": "Up to 400 °C the film is etched as MoBr3 in only some functionals (375 to 400 °C in RPBE), so that may be their error. At 375 °C that gas's vapour pressure is about 1e-4 Pa in rev-vdW-DF2, 1e-6 Pa in r²SCAN+rVV10, 1e-5 Pa in optB88-vdW and 1e7 Pa in RPBE.", "rev-vdW-DF2": 0.0, "r²SCAN+rVV10": 0.0, "optB88-vdW": 0.0, "RPBE": 0.0}, {"member": "CH3CH2OH", "note": "Up to 400 °C the film is etched as MoBr3 in only some functionals (375 to 400 °C in RPBE), so that may be their error. At 375 °C that gas's vapour pressure is about 1e-4 Pa in rev-vdW-DF2, 1e-6 Pa in r²SCAN+rVV10, 1e-5 Pa in optB88-vdW and 1e7 Pa in RPBE.", "rev-vdW-DF2": 0.0, "r²SCAN+rVV10": 0.0, "optB88-vdW": 0.0, "RPBE": 0.0}, {"member": "CH3OH", "note": "Up to 400 °C the film is etched as MoBr3 in only some functionals (375 to 400 °C in RPBE), so that may be their error. At 375 °C that gas's vapour pressure is about 1e-4 Pa in rev-vdW-DF2, 1e-6 Pa in r²SCAN+rVV10, 1e-5 Pa in optB88-vdW and 1e7 Pa in RPBE.", "rev-vdW-DF2": 0.0, "r²SCAN+rVV10": 0.0, "optB88-vdW": 0.0, "RPBE": 0.0}, {"member": "H2", "note": "Up to 400 °C the film is etched as MoBr3 in only some functionals (375 to 400 °C in RPBE), so that may be their error. At 375 °C that gas's vapour pressure is about 1e-4 Pa in rev-vdW-DF2, 1e-6 Pa in r²SCAN+rVV10, 1e-5 Pa in optB88-vdW and 1e7 Pa in RPBE.", "rev-vdW-DF2": 0.0, "r²SCAN+rVV10": 0.0, "optB88-vdW": 0.0, "RPBE": 0.0}, {"member": "H2O", "note": "Up to 400 °C the film is etched as MoOBr3 in only some functionals (350 to 375 °C in RPBE), so that may be their error. Up to 400 °C the film is etched as MoBr3 in only some functionals (400 °C in RPBE), so that may be their error. At 400 °C that gas's vapour pressure is about 1e-4 Pa in rev-vdW-DF2, 1e-5 Pa in r²SCAN+rVV10, 1e-4 Pa in optB88-vdW and 1e8 Pa in RPBE. Near or below the simulated amounts of O*, DFT's layers rebuild the face or react, so their saturation is unsure, and a real face may go on reacting.", "rev-vdW-DF2": 0.0, "r²SCAN+rVV10": 0.0, "optB88-vdW": 0.0, "RPBE": 0.0}, {"member": "HCHO", "note": "At 525 °C in RPBE the deposit rises in step with the precursor's dose, though the precursor alone deposits almost nothing. That run has only the shared steps, and may crowd the precursor's own O, N or Si differently, so either result may be false. In rev-vdW-DF2 and r²SCAN+rVV10 the equations couldn't be integrated at some temperatures up to 400 °C, which count as giving no growth. Growth counts as self-limited at 550 to 575 °C in RPBE, but may not be saturated, since at up to 100 K less the deposit rises steeply with a longer dose. Near or below the simulated amounts of C*, DFT's layers rebuild the face or react, so their saturation is unsure, and a real face may go on reacting.", "rev-vdW-DF2": 0.0, "r²SCAN+rVV10": 0.0, "optB88-vdW": 0.0, "RPBE": 0.0}, {"member": "HCOOH", "note": "Up to 400 °C the film is etched as MoOBr3 in only some functionals (300 °C in RPBE), so that may be their error. Up to 400 °C the film is etched as MoO2Br2 in only some functionals (325 to 400 °C in RPBE), so that may be their error.", "rev-vdW-DF2": 0.0, "r²SCAN+rVV10": 0.0, "optB88-vdW": 0.0, "RPBE": 0.0}, {"member": "HI and then H2", "note": "With shared crowding, 275 K. Up to 400 °C the film is etched as MoBr3 in only some functionals (400 °C in RPBE), so that may be their error. At 400 °C that gas's vapour pressure is about 1e-4 Pa in rev-vdW-DF2, 1e-5 Pa in r²SCAN+rVV10, 1e-4 Pa in optB88-vdW and 1e8 Pa in RPBE.", "rev-vdW-DF2": 50.0, "r²SCAN+rVV10": 0.0, "optB88-vdW": 25.0, "RPBE": 175.0}, {"member": "N2H4", "note": "Up to 400 °C the film is etched as MoBr3 in only some functionals (375 to 400 °C in RPBE), so that may be their error. At 375 °C that gas's vapour pressure is about 1e-4 Pa in rev-vdW-DF2, 1e-6 Pa in r²SCAN+rVV10, 1e-5 Pa in optB88-vdW and 1e7 Pa in RPBE. Near or below the simulated amounts of NH* and N*, DFT's layers rebuild the face or react, so their saturation is unsure, and a real face may go on reacting.", "rev-vdW-DF2": 0.0, "r²SCAN+rVV10": 0.0, "optB88-vdW": 0.0, "RPBE": 0.0}, {"member": "NH3", "note": "Up to 400 °C the film is etched as MoBr3 in only some functionals (375 to 400 °C in RPBE), so that may be their error. At 375 °C that gas's vapour pressure is about 1e-4 Pa in rev-vdW-DF2, 1e-6 Pa in r²SCAN+rVV10, 1e-5 Pa in optB88-vdW and 1e7 Pa in RPBE.", "rev-vdW-DF2": 0.0, "r²SCAN+rVV10": 0.0, "optB88-vdW": 0.0, "RPBE": 0.0}, {"member": "NH3 and then H2", "note": "Up to 400 °C the film is etched as MoBr3 in only some functionals (375 to 400 °C in RPBE), so that may be their error. At 375 °C that gas's vapour pressure is about 1e-4 Pa in rev-vdW-DF2, 1e-6 Pa in r²SCAN+rVV10, 1e-5 Pa in optB88-vdW and 1e7 Pa in RPBE.", "rev-vdW-DF2": 0.0, "r²SCAN+rVV10": 0.0, "optB88-vdW": 0.0, "RPBE": 0.0}, {"member": "O2", "note": "With O2 or O3 alone, all 12 checked published processes of Co, Cu, Ni and W gave oxides, which can't grow in these cycles, so the growth of metallic Mo is probably false. Up to 400 °C the film is etched as MoOBr3 in only some functionals (325 and 375 to 400 °C in RPBE), so that may be their error. Near or below the simulated amounts of O*, DFT's layers rebuild the face or react, so their saturation is unsure, and a real face may go on reacting.", "rev-vdW-DF2": 0.0, "r²SCAN+rVV10": 0.0, "optB88-vdW": 0.0, "RPBE": 0.0}, {"member": "O2 and then CH3OH", "note": "Up to 400 °C the film is etched as MoOBr3 in only some functionals (375 to 400 °C in RPBE), so that may be their error. Near or below the simulated amounts of O*, DFT's layers rebuild the face or react, so their saturation is unsure, and a real face may go on reacting.", "rev-vdW-DF2": 0.0, "r²SCAN+rVV10": 0.0, "optB88-vdW": 0.0, "RPBE": 0.0}, {"member": "O2 and then H2", "note": "Up to 400 °C the film is etched as MoOBr3 in only some functionals (375 to 400 °C in RPBE), so that may be their error. Near or below the simulated amounts of O*, DFT's layers rebuild the face or react, so their saturation is unsure, and a real face may go on reacting.", "rev-vdW-DF2": 0.0, "r²SCAN+rVV10": 0.0, "optB88-vdW": 0.0, "RPBE": 0.0}, {"member": "O2 and then NH3", "note": "Up to 400 °C the film is etched as MoOBr3 in only some functionals (375 to 400 °C in RPBE), so that may be their error. Near or below the simulated amounts of O*, DFT's layers rebuild the face or react, so their saturation is unsure, and a real face may go on reacting.", "rev-vdW-DF2": 0.0, "r²SCAN+rVV10": 0.0, "optB88-vdW": 0.0, "RPBE": 0.0}, {"member": "Si2H6", "note": "With shared crowding, 0 K. At 350 °C rev-vdW-DF2 favours solid MoSi2 after Si2H6, by 0.56 eV an atom. The model keeps such atoms on top, for another dose to remove, so a real film may be less pure, or that solid. MoBr3 leaves as fast as its vapour pressure in the model allows at 400 °C in r²SCAN+rVV10. That rate is an upper bound, and the pressure can be several powers of ten off, so any etching, onset or end of growth there is unsure.", "rev-vdW-DF2": 125.0, "r²SCAN+rVV10": 75.0, "optB88-vdW": 175.0, "RPBE": 350.0}, {"member": "SiH(CH3)3", "note": "Near or below the simulated amounts of C*, DFT's layers rebuild the face or react, so their saturation is unsure, and a real face may go on reacting.", "rev-vdW-DF2": 0.0, "r²SCAN+rVV10": 0.0, "optB88-vdW": 0.0, "RPBE": 0.0}, {"member": "SiH4", "note": "With shared crowding, 0 K. At 350 °C rev-vdW-DF2 favours solid Si after SiH4, by 2.70 eV an atom. The model keeps such atoms on top, for another dose to remove, so a real film may be less pure, or that solid. MoBr3 leaves as fast as its vapour pressure in the model allows at 400 °C in r²SCAN+rVV10. That rate is an upper bound, and the pressure can be several powers of ten off, so any etching, onset or end of growth there is unsure.", "rev-vdW-DF2": 125.0, "r²SCAN+rVV10": 75.0, "optB88-vdW": 175.0, "RPBE": 325.0}, {"member": "Zn(C2H5)2", "note": "Zn leaves as fast as its vapour pressure in the model allows at 50 °C in rev-vdW-DF2; 200 °C in r²SCAN+rVV10. That rate is an upper bound, and the pressure can be several powers of ten off, so any etching, onset or end of growth there is unsure.", "rev-vdW-DF2": 0.0, "r²SCAN+rVV10": 0.0, "optB88-vdW": 0.0, "RPBE": 0.0}, {"member": "chd", "note": "Up to 400 °C the film is etched as MoBr3 in only some functionals (375 to 400 °C in RPBE), so that may be their error. At 375 °C that gas's vapour pressure is about 1e-4 Pa in rev-vdW-DF2, 1e-6 Pa in r²SCAN+rVV10, 1e-5 Pa in optB88-vdW and 1e7 Pa in RPBE.", "rev-vdW-DF2": 0.0, "r²SCAN+rVV10": 0.0, "optB88-vdW": 0.0, "RPBE": 0.0}], "agreement": {"margin": 25.0, "all methods but RPBE": {"on_each_member's_sign": {"agree": 2, "disagree": 0, "too_close_to_tell": 24}, "on_each_pair's_order": {"agree": 48, "disagree": 0, "too_close_to_tell": 277}}, "all methods": {"on_each_member's_sign": {"agree": 2, "disagree": 0, "too_close_to_tell": 24}, "on_each_pair's_order": {"agree": 48, "disagree": 0, "too_close_to_tell": 277}}, "r²SCAN+rVV10 against rev-vdW-DF2": {"on_each_member's_sign": {"agree": 2, "disagree": 0, "too_close_to_tell": 24}, "on_each_pair's_order": {"agree": 48, "disagree": 0, "too_close_to_tell": 277}, "mean_difference": -5.77, "mean_absolute_difference_as_percent_of_the_mean_size": null, "mean_absolute_difference_in_changes_between_members_as_percent_of_their_mean_size": null}, "optB88-vdW against rev-vdW-DF2": {"on_each_member's_sign": {"agree": 2, "disagree": 0, "too_close_to_tell": 24}, "on_each_pair's_order": {"agree": 48, "disagree": 0, "too_close_to_tell": 277}, "mean_difference": 2.88, "mean_absolute_difference_as_percent_of_the_mean_size": null, "mean_absolute_difference_in_changes_between_members_as_percent_of_their_mean_size": null}, "RPBE against rev-vdW-DF2": {"on_each_member's_sign": {"agree": 3, "disagree": 0, "too_close_to_tell": 23}, "on_each_pair's_order": {"agree": 71, "disagree": 0, "too_close_to_tell": 254}, "mean_difference": 21.2, "mean_absolute_difference_as_percent_of_the_mean_size": null, "mean_absolute_difference_in_changes_between_members_as_percent_of_their_mean_size": null}}}]}